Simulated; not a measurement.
{"material": "A monolayer of NbOI₂, of NbOI₂'s type, at −2% strain along x (with y held), with 180° walls", "method": "Plane-wave PAW DFT in VASP, with static nuclei and no spin or spin–orbit coupling, for a free-standing layer. The layer's type of structure is assumed, and it may never have been made in that form. The FFT grids are set by hand, so that compared runs share them, and VASP warns wherever one is under its accurate size.", "definitions": "The layer has metal–oxygen chains along x, which halogens bridge along y, in a rectangular cell of 8 atoms. Its polar shift is the metals' along x, from midway between their oxygens. The pairing is the difference between the long and short metal–metal distances along y.", "known_errors": ["These walls weren't checked against measurements. Their energy follows the depth of the polar well, which differs widely between the methods."], "notes_on_the_results": {"doubts": ["No result for r²SCAN+rVV10: The layer has no polar well, and so no wall.", "No result for PBEsol: The layer has no polar well, and so no wall.", "No result for LDA: The layer has no polar well, and so no wall."]}, "run_times": ["r²SCAN+rVV10 relaxation in VASP (8 atoms): 1,819 s on 32 vCPUs (Intel Xeon).", "r²SCAN+rVV10 relaxation in VASP, 4 runs (8 atoms): 343 to 1,290 s each on 16 vCPUs (AMD EPYC, Intel Xeon).", "PBEsol relaxation in VASP, 4 runs (8 atoms): 310 to 1,890 s each on 8 vCPUs (AMD EPYC).", "LDA relaxation in VASP, 4 runs (8 atoms): 247 to 2,030 s each on 8 vCPUs (AMD EPYC)."]}